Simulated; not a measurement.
{"formula": "Fr2PtSb2", "space_group": "Cmcm", "property": "Bader charges", "method": {"name": "r²SCAN+rVV10, with Bader's analysis of the density", "program": "our DFT code", "known_error": "In our tests on over 100 crystals, our DFT code's and VASP's mean charges of an element differed by 0.01 e in the median, and by about 0.3 e at most, in perchlorates, where our DFT code's match a calculation with all the electrons."}, "notes": ["A Bader charge is not an oxidation state: in a salt it's usually smaller, and in an alloy it also counts how the atoms share the space.", "Our own script averages the atoms' charges, and gives any maximum of the density on a bond between two like atoms of a non-metal or metalloid to those atoms.", "The values leave out spin–orbit coupling.", "The remaining notes are on the crystal's structure and ground state.", "Nearly all the compounds of Fr from which the hull is built are copies of like elements' compounds, so a missing competing phase is likelier than usual.", "Without spin–orbit coupling, a narrow gap in r²SCAN+rVV10 of a compound of Sb, Te, Hg or Tl can be too wide as well as too narrow."], "values": {"mean_charges_e": {"Fr": 0.72, "Pt": -0.86, "Sb": -0.29}, "mean_basin_volumes_Å3": {"Fr": 44.3, "Pt": 27.6, "Sb": 42.0}}, "structure": {"cell": {"a": 7.619, "b": 15.143, "c": 6.943}, "sites": [["Fr", "4c", 0, 0.199, 0.25], ["Fr", "4c", 0, 0.6046, 0.25], ["Pt", "4a", 0, 0, 0], ["Sb", "8g", 0.184, 0.9039, 0.25]], "relaxed_in": "r²SCAN+rVV10", "starting_structure": "a guess, made by putting other elements into another crystal's structure, with its cell estimated from like compounds, by learned potentials and a fit to DFT's volumes"}, "ground_state": {"method": "r²SCAN+rVV10", "program": "our DFT code", "energy_above_hull_meV_per_atom": 0, "magnetic_order": "none"}, "run_times": {"this_property": ["Our DFT code, r²SCAN+rVV10 single point with Bader charges (10 atoms, 90 k-points): 64 s on 4 vCPUs (Intel Xeon)."]}}